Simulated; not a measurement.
{"series": "The Σ33 (225)[1-10] symmetric tilt boundary in CsCl type crystals", "what_changes": "the crystal", "about": "These values are gathered from the members' own records, and the series may have further members that aren't given here. A pair of members is compared in the methods that have both. The methods disagree on it if two put it in opposite orders, each by more than any stated margin, and it's otherwise too close to tell if one is within that margin. Signs are counted likewise. A percentage is null where the mean size is within the margin. Agreement between methods doesn't show that they're right.", "quantities": [{"quantity": "the boundary's energy, in J/m²", "methods_and_checks": [{"for": ["CoAl"], "about": "DFT at 0 K in the DFT code, on the lowest form that a search with potentials found, but for any that was set aside. The boundary has the crystal's own composition. The parted faces keep the boundary's repeat, with no larger reconstruction, and may keep part of the boundary. A larger repeat or a further search may find a weaker cut. Our energies of conducting compounds' boundaries have no lab check, as we found no usable measurement."}, {"for": ["IrAl", "RuAl"], "about": "DFT at 0 K in the DFT code, on the lowest form that a search with potentials found, but for any that was set aside. r²SCAN relaxed it, and PBEsol and RPBE are single points, scaled to their own bulk volumes. The boundary has the crystal's own composition. The parted faces keep the boundary's repeat, with no larger reconstruction, and may keep part of the boundary. A larger repeat or a further search may find a weaker cut. Our energies of conducting compounds' boundaries have no lab check, as we found no usable measurement."}, {"for": ["NiAl"], "about": "DFT at 0 K in the DFT code, on the lowest form that a search with potentials found, but for any that was set aside. r²SCAN relaxed it, and PBEsol and RPBE are single points, scaled to their own bulk volumes. The boundary has the crystal's own composition. The parted faces keep the boundary's repeat, or a small multiple of it, with no larger reconstruction, and may keep part of the boundary. A larger repeat or a further search may find a weaker cut. Our energies of conducting compounds' boundaries have no lab check, as we found no usable measurement."}], "members": [{"member": "CoAl"}, {"member": "IrAl", "r²SCAN": 1.377, "PBEsol": 1.322, "RPBE": 1.164}, {"member": "NiAl", "note": "Few or none of the search's random starts led straight to this form, so a lower one may well exist. The grains are distorted even in their middles (an atom's neighbours lie up to 0.23 Å from their places), so the two boundaries interact. ", "r²SCAN": 1.01, "PBEsol": 0.956, "RPBE": 0.842}, {"member": "RuAl", "note": "Few or none of the search's random starts led straight to this form, so a lower one may well exist.", "r²SCAN": 1.4, "PBEsol": 1.358, "RPBE": 1.244}]}, {"quantity": "the work of separation, in J/m²", "methods_and_checks": [{"for": ["CoAl"], "about": "DFT at 0 K in the DFT code, on the lowest form that a search with potentials found, but for any that was set aside. The boundary has the crystal's own composition. The parted faces keep the boundary's repeat, with no larger reconstruction, and may keep part of the boundary. A larger repeat or a further search may find a weaker cut. Our energies of conducting compounds' boundaries have no lab check, as we found no usable measurement."}, {"for": ["IrAl", "RuAl"], "about": "DFT at 0 K in the DFT code, on the lowest form that a search with potentials found, but for any that was set aside. r²SCAN relaxed it, and PBEsol and RPBE are single points, scaled to their own bulk volumes. The boundary has the crystal's own composition. The parted faces keep the boundary's repeat, with no larger reconstruction, and may keep part of the boundary. A larger repeat or a further search may find a weaker cut. Our energies of conducting compounds' boundaries have no lab check, as we found no usable measurement."}, {"for": ["NiAl"], "about": "DFT at 0 K in the DFT code, on the lowest form that a search with potentials found, but for any that was set aside. r²SCAN relaxed it, and PBEsol and RPBE are single points, scaled to their own bulk volumes. The boundary has the crystal's own composition. The parted faces keep the boundary's repeat, or a small multiple of it, with no larger reconstruction, and may keep part of the boundary. A larger repeat or a further search may find a weaker cut. Our energies of conducting compounds' boundaries have no lab check, as we found no usable measurement."}], "members": [{"member": "CoAl"}, {"member": "IrAl", "r²SCAN": 3.7, "PBEsol": 3.9, "RPBE": 3.05}, {"member": "NiAl", "note": "Few or none of the search's random starts led straight to this form, so a lower one may well exist. The grains are distorted even in their middles (an atom's neighbours lie up to 0.23 Å from their places), so the two boundaries interact. ", "r²SCAN": 3.42, "PBEsol": 3.56, "RPBE": 2.78}, {"member": "RuAl", "note": "Few or none of the search's random starts led straight to this form, so a lower one may well exist.", "r²SCAN": 4.36, "PBEsol": 4.7, "RPBE": 3.74}]}, {"quantity": "the excess volume, in Å³/Å²", "methods_and_checks": [{"for": ["CoAl"], "about": "DFT at 0 K in the DFT code, on the lowest form that a search with potentials found, but for any that was set aside. The boundary has the crystal's own composition. The parted faces keep the boundary's repeat, with no larger reconstruction, and may keep part of the boundary. A larger repeat or a further search may find a weaker cut. Our energies of conducting compounds' boundaries have no lab check, as we found no usable measurement."}, {"for": ["IrAl", "RuAl"], "about": "DFT at 0 K in the DFT code, on the lowest form that a search with potentials found, but for any that was set aside. r²SCAN relaxed it, and PBEsol and RPBE are single points, scaled to their own bulk volumes. The boundary has the crystal's own composition. The parted faces keep the boundary's repeat, with no larger reconstruction, and may keep part of the boundary. A larger repeat or a further search may find a weaker cut. Our energies of conducting compounds' boundaries have no lab check, as we found no usable measurement."}, {"for": ["NiAl"], "about": "DFT at 0 K in the DFT code, on the lowest form that a search with potentials found, but for any that was set aside. r²SCAN relaxed it, and PBEsol and RPBE are single points, scaled to their own bulk volumes. The boundary has the crystal's own composition. The parted faces keep the boundary's repeat, or a small multiple of it, with no larger reconstruction, and may keep part of the boundary. A larger repeat or a further search may find a weaker cut. Our energies of conducting compounds' boundaries have no lab check, as we found no usable measurement."}], "members": [{"member": "CoAl"}, {"member": "IrAl", "r²SCAN": 0.44}, {"member": "NiAl", "note": "Few or none of the search's random starts led straight to this form, so a lower one may well exist. The grains are distorted even in their middles (an atom's neighbours lie up to 0.23 Å from their places), so the two boundaries interact. ", "r²SCAN": 0.26}, {"member": "RuAl", "note": "Few or none of the search's random starts led straight to this form, so a lower one may well exist.", "r²SCAN": 0.43}]}]}